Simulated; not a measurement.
{"formula": "TlBa2Cu2CmO7", "space_group": "Pmm2", "property": "effective masses", "method": {"name": "r²SCAN without spin–orbit coupling or phonons, as the bare bands' conductivity masses, averaged over each edge's carriers at 300 K", "program": "The DFT code and BoltzTraP2 26.3.1"}, "notes": ["A carrier's mass is the harmonic mean over directions.", "The distance to the next band is the least at one k-point, among the states within 0.1 eV of the edge.", "The moments are held in their order, which a real crystal may have lost at 300 K. Another order, even of nearly the same energy, can halve or double a heavy mass.", "Values are capped at 50 mₑ. A heavier mass is only rough, and the interpolation's noise can make it far too light.", "In reality an actinide's 5f bands are much changed by spin–orbit coupling and by correlation, which are left out, so the figures for any edge that is made of them are only a rough guide.", "The remaining notes are on the crystal's structure and ground state.", "Nearly all the compounds of Cm from which the hull is built are copies of like elements' compounds, so a missing competing phase is likelier than usual.", "With spin–orbit coupling a gap in r²SCAN is usually too narrow, so it needn't be nearer the real one than the gap without.", "r²SCAN can choose the wrong magnetic order, or give one to a crystal that really has none."], "caution": "Some of these results are doubtful; see the notes after them.", "structure": {"cell": {"a": 3.877, "b": 12.63, "c": 3.901}, "sites": [["Tl", "1a", 0, 0, 0], ["Ba", "2h", 0.5, 0.2055, 0.4411], ["Cu", "2g", 0, 0.3675, 0.941], ["Cm", "1d", 0.5, 0.5, 0.4415], ["O", "1c", 0.5, 0, 0.3335], ["O", "2g", 0, 0.1655, 0.9253], ["O", "2g", 0, 0.3805, 0.441], ["O", "2h", 0.5, 0.3811, 0.9423]], "relaxed_in": "r²SCAN", "starting_structure": "a guess, made by putting other elements into another crystal's structure, with its cell estimated from like compounds, by learned potentials and a fit to DFT's volumes"}, "values": {"electron_mass_mₑ": 1.0, "electron_masses_by_direction_mₑ": {"along a": 0.66, "along c": 0.71, "along b": "over 50"}, "electron_density_of_states_mass_mₑ": 2.6, "effective_density_of_conduction_states_at_300_K_per_cm3": 1e+20, "distance_to_the_next_conduction_band_of_its_spin_eV": 0.0, "hole_mass_mₑ": 3.9, "hole_masses_by_direction_mₑ": {"along c": 2.6, "along a": 2.6, "along b": "over 50"}, "hole_density_of_states_mass_mₑ": 4.4, "effective_density_of_valence_states_at_300_K_per_cm3": 2.3e+20, "distance_to_the_next_valence_band_of_its_spin_eV": 0.12}, "ground_state": {"method": "r²SCAN", "program": "dft", "energy_above_hull_meV_per_atom": 0, "magnetic_order": "antiferromagnetic"}, "notes_on_the_results": {"notes": ["Spin–orbit coupling, which is left out, takes much of r²SCAN's gap, so the real masses may be far from these, and even several times lighter.", "Electrons: 0.66 mₑ along a, 0.71 along c and 440 along b, with a harmonic mean of 1.02. Their density-of-states mass, with all bands and valleys, is 2.56 mₑ. Two bands of one spin meet at the edge, to within 5 meV.", "Holes: 2.59 mₑ along c, 2.61 along a and 3300 along b, with a harmonic mean of 3.90. Their density-of-states mass, with all bands and valleys, is 4.40 mₑ. At the edge's own wavevector, the next band of its spin lies 0.73 eV lower. Among the states within 0.1 eV of the edge, that vertical distance falls to about 0.12 eV.", "HSE06 puts a band edge in another valley, so the masses may differ from these.", "The gap of these bands, 0.19 eV, is well under HSE06's, 2.17, so their edges may be other states than the real ones, or have other shapes.", "The magnetic cell is twice as large as the crystal's primitive cell. That folds the bands, so the next band can be the same one, brought from another wavevector.", "The remaining notes are on the crystal's structure and ground state.", "Without a U, the gap in r²SCAN of a compound with moments on an open d shell can be several times too narrow."], "on_the_method": {"known_error": "We have no test on magnets or on bands as narrow as its holes', whose masses depend strongly on the functional, and whose real carriers often hop as small polarons."}}, "run_times": {"this_property": ["r²SCAN single point with band energies, 6 runs (26 atoms, 100 k-points, spin-polarised): from 64 s (bands at 2 k-points) to 11 min (bands at 257 k-points) on 16 vCPUs, summing to 26 min.", "BoltzTraP2, band interpolation and Boltzmann transport (26 atoms, 8 bands, 492 irreducible k-points): 4 s on 4 vCPUs (AMD EPYC).", "Together these used 6.9 vCPU-hours."]}}